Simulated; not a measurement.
{"series": "A film of polar (Pca2₁) ZrO₂ (001), 8 cation planes thick, at the polar bulk's lattice, between RuAl(110) electrodes, polarised upwards, with one O moved from the film's outermost layer into the electrode", "what_changes": "the defect's depth, from the bottom", "about": "These values are gathered from the members' own records, and the series may have further members that aren't given here. A pair of members is compared in the methods that have both. The methods disagree on it if two put it in opposite orders, each by more than any stated margin, and it's otherwise too close to tell if one is within that margin. Signs are counted likewise. A percentage is null where the mean size is within the margin. Agreement between methods doesn't show that they're right.", "quantities": [{"quantity": "the energy to make the defect, in eV", "methods_and_checks": ["Each is a shorted, periodic stack at 0 K, relaxed in r²SCAN+rVV10 in VASP from one domain, with interfaces that the learned potential PET-MAD proposed. The other methods are single points on that structure. The electrodes are strained onto the film, by amounts and in cells that can differ between members. An alloy is one ordered arrangement. A stack with an electrode of pure Fe, Co or Ni has collinear spin, and any other has no spin, even if it's magnetic. A defect can trade electrons with the electrodes, and a charged one is then a sheet of charge, which can cost more than a dilute one would. Against measurements of which electrode takes more oxygen from Hf₀.₅Zr₀.₅O₂, three of four pairs are in the right order, which just misses our mark. TiN rightly comes before RuO₂, Mo and Pt, but W wrongly comes after Pt, by 0.3 eV (9%). Faces of nearly the same energy can have very different barriers, and the search can miss a lower one. Between HfO₂, Hf₀.₅Zr₀.₅O₂ and ZrO₂ on one electrode, beyond the usual shift between those films, 30% of the barriers differed by over 0.25 eV (14% of their mean), and the worst by 2.5 eV, which can reverse the change on switching. So such a difference may come from the face that was found, and not from the film or electrode."], "members": [{"member": "at the bottom face", "note": "There is one in 80 Å², and the emptied site is -1.2 Å above the bottom cation plane and the atom is -3.6 Å above the bottom cation plane.", "r²SCAN+rVV10": 2.23, "PBEsol": 2.35, "LDA": 2.23, "RPBE": 2.49}, {"member": "at the top face", "note": "There is one in 80 Å², and the emptied site is 17.9 Å above the bottom cation plane and the atom is 21.4 Å above the bottom cation plane. It has doubts on a distorted electrode.", "r²SCAN+rVV10": 1.96, "PBEsol": 1.88, "LDA": 1.69, "RPBE": 2.24}], "agreement": {"margin": 0.05, "all methods": {"on_each_member's_sign": {"agree": 2, "disagree": 0}, "on_each_pair's_order": {"agree": 1, "disagree": 0}}, "PBEsol against r²SCAN+rVV10": {"on_each_member's_sign": {"agree": 2, "disagree": 0}, "on_each_pair's_order": {"agree": 1, "disagree": 0}, "mean_difference": 0.02, "mean_absolute_difference_as_percent_of_the_mean_size": 4.8, "mean_absolute_difference_in_changes_between_members_as_percent_of_their_mean_size": 74.1}, "LDA against r²SCAN+rVV10": {"on_each_member's_sign": {"agree": 2, "disagree": 0}, "on_each_pair's_order": {"agree": 1, "disagree": 0}, "mean_difference": -0.135, "mean_absolute_difference_as_percent_of_the_mean_size": 6.4, "mean_absolute_difference_in_changes_between_members_as_percent_of_their_mean_size": 100.0}, "RPBE against r²SCAN+rVV10": {"on_each_member's_sign": {"agree": 2, "disagree": 0}, "on_each_pair's_order": {"agree": 1, "disagree": 0}, "mean_difference": 0.27, "mean_absolute_difference_as_percent_of_the_mean_size": 12.9, "mean_absolute_difference_in_changes_between_members_as_percent_of_their_mean_size": 7.4}}}]}